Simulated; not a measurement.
{"series": "Core-level shifts of Mg in crystalline InGaZnO₄, with Ga and Zn ordered in rows", "what_changes": "its site, its partner and the charge", "about": "These values are gathered from the members' own records, and the series may have further members that aren't given here. A pair of members is compared in the methods that have both. The methods disagree on it if two put it in opposite orders, each by more than any stated margin, and it's otherwise too close to tell if one is within that margin. Signs are counted likewise. A percentage is null where the mean size is within the margin. Agreement between methods doesn't show that they're right.", "quantities": [{"quantity": "its Mg 2p shift, against the line of Mg_Zn(0) in the same crystal, in eV", "methods_and_checks": ["Each is a ΔSCF shift in VASP, with a whole core hole, on r²SCAN's structure in a cell of 168 sites, and is positive for a higher binding energy. A small v is a vacancy. This method missed its lab check: r²SCAN's shifts of hosts' atoms were a mean 56% off those measured for the same bonds at surfaces, at interfaces and in films, mostly too large at charged defects and too small at neutral ones, and its shifts of guests were 89% off. That of Si–H in silicon had the wrong sign, and no metal's line was checked. In our test on one pair of gas molecules, the frozen core of this PAW file for Mg made the Mg 2p shift 13% larger than all-electron ΔSCF's in PySCF."], "members": [{"member": "Al_Ga–Mg_Zn(0)", "note": "The Mg has 5 O at 1.97 to 2.20 Å.", "r²SCAN": 0.03, "HSE06": 0.02, "PBEsol": 0.03}, {"member": "Al_Zn–Mg_Zn(+1)", "note": "The Mg has 5 O at 1.96 to 2.19 Å.", "r²SCAN": 0.39, "HSE06": 0.4, "PBEsol": 0.38}, {"member": "F_O–Mg_Zn(+1)", "note": "The Mg has 4 O at 1.94 to 2.10 Å and 1 F at 2.03 Å. The site of O that holds F is of kind 3 of 4, which has 1 Zn at 1.98 Å and 3 In at 2.15 to 2.17 Å in the perfect crystal.", "r²SCAN": 0.58, "HSE06": 0.6, "PBEsol": 0.56}, {"member": "Ga_Zn–Mg_Zn(+1)", "note": "The Mg has 5 O at 1.96 to 2.20 Å.", "r²SCAN": 0.36, "HSE06": 0.37, "PBEsol": 0.35}, {"member": "Hf_In–Mg_Zn(+1)", "note": "The Mg has 5 O at 1.96 to 2.14 Å. The site of In that holds Hf is of kind 1 of 2, which has 6 O at 2.17 to 2.23 Å in the perfect crystal.", "r²SCAN": 0.38, "HSE06": 0.38, "PBEsol": 0.37}, {"member": "Li_Zn–Mg_Zn(-1)", "note": "The Mg has 5 O at 1.96 to 2.15 Å.", "r²SCAN": -0.45, "HSE06": -0.47, "PBEsol": -0.44}, {"member": "Mg_Zn–F_i(-1)", "note": "The Mg has 1 F at 1.91 Å and 5 O at 2.01 to 2.21 Å.", "r²SCAN": -0.39, "HSE06": -0.41, "PBEsol": -0.4}, {"member": "Mg_Zn–H_i(+1)", "note": "The Mg has 5 O at 1.94 to 2.16 Å.", "r²SCAN": 0.65, "HSE06": 0.67, "PBEsol": 0.62}, {"member": "Mg_Zn–O_i(+2)", "note": "The Mg has 6 O at 1.92 to 2.39 Å.", "r²SCAN": 1.04, "HSE06": 1.1, "PBEsol": 0.96}, {"member": "Mg_Zn–O_i(-2)", "note": "The Mg has 6 O at 2.00 to 2.22 Å.", "r²SCAN": -0.82, "HSE06": -0.86, "PBEsol": -0.81}, {"member": "Mg_Zn–Si_Ga(+1)", "note": "The Mg has 5 O at 1.96 to 2.19 Å.", "r²SCAN": 0.52, "HSE06": 0.54, "PBEsol": 0.51}, {"member": "Mg_Zn–Sn_Ga(+1)", "note": "The Mg has 5 O at 1.94 to 2.22 Å.", "r²SCAN": 0.32, "HSE06": 0.33, "PBEsol": 0.31}, {"member": "Mg_Zn–Sn_In(+1)", "note": "The Mg has 5 O at 1.96 to 2.19 Å. The site of In that holds Sn is of kind 1 of 2, which has 6 O at 2.17 to 2.23 Å in the perfect crystal.", "r²SCAN": 0.32, "HSE06": 0.32, "PBEsol": 0.31}, {"member": "Mg_Zn–W_In(+3)", "note": "The Mg has 5 O at 1.95 to 2.12 Å. The site of In that holds W is of kind 2 of 2, which has 6 O at 2.15 to 2.21 Å in the perfect crystal.", "r²SCAN": 0.91, "HSE06": 0.93, "PBEsol": 0.89}, {"member": "Mg_Zn–Zn_Ga(-1)", "note": "The Mg has 5 O at 1.94 to 2.12 Å.", "r²SCAN": -0.55, "HSE06": -0.57, "PBEsol": -0.53}, {"member": "Mg_Zn–v_Ga(-3)", "note": "The Mg has 5 O at 1.96 to 2.06 Å.", "r²SCAN": -1.38, "HSE06": -1.43, "PBEsol": -1.32}, {"member": "Mg_Zn–v_Zn(-2)", "note": "The Mg has 5 O at 1.96 to 2.08 Å.", "r²SCAN": -0.86, "HSE06": -0.88, "PBEsol": -0.82}], "agreement": {"margin": 0.1, "all methods": {"on_each_member's_sign": {"agree": 16, "disagree": 0, "too_close_to_tell": 1}, "on_each_pair's_order": {"agree": 120, "disagree": 0, "too_close_to_tell": 16}}, "HSE06 against r²SCAN": {"on_each_member's_sign": {"agree": 16, "disagree": 0, "too_close_to_tell": 1}, "on_each_pair's_order": {"agree": 121, "disagree": 0, "too_close_to_tell": 15}, "mean_difference": -0.000588, "mean_absolute_difference_as_percent_of_the_mean_size": 3.5, "mean_absolute_difference_in_changes_between_members_as_percent_of_their_mean_size": 3.8}, "PBEsol against r²SCAN": {"on_each_member's_sign": {"agree": 16, "disagree": 0, "too_close_to_tell": 1}, "on_each_pair's_order": {"agree": 120, "disagree": 0, "too_close_to_tell": 16}, "mean_difference": -0.00471, "mean_absolute_difference_as_percent_of_the_mean_size": 3.6, "mean_absolute_difference_in_changes_between_members_as_percent_of_their_mean_size": 4.0}}}]}